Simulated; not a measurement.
{"formula": "Fr4HfSe4", "space_group": "I-42m", "property": "orbital make-up of the electronic states", "method": {"name": "r²SCAN+rVV10, with Löwdin's projections of the states", "program": "our DFT code", "known_error": "In our tests on 61 crystals, our DFT code and VASP agreed within 0.05 eV on a centre and 1 point on a share nine times in ten, but another choice of orbitals often changes a share by 10 to 60% of itself, and typically moves a centre by 0.1 eV, or by 0.3 for an early metal's d and 0.7 for a metal's p."}, "notes": ["Our DFT code projects the states on free atoms' orbitals, made orthogonal by Löwdin's method, and our own script averages over energy, so counts and shares are approximate.", "A shell's centre is the mean energy of the middle 80% of its filled states, over all its element's atoms, and its marks are the means around their 10% and 90% points. Its count includes its share of the bonds, so a formally empty shell has one too.", "Energies are from the valence-band top, and states are counted down to −17 eV. A shell may have gaps between its marks, so its centre is a mean and needn't be a level. Weight in a distant band can pull a mark far out, and the centre too.", "The shares of the highest filled and the lowest empty state are means over any states that are degenerate with them. Those within 0.3 eV can differ, since a flatter band nearby can outweigh that state.", "These states are calculated without spin–orbit coupling, which would split Hf 5d and Se 4p.", "The remaining notes are on the crystal's structure and ground state.", "Nearly all the compounds of Fr from which the hull is built are copies of like elements' compounds, so a missing competing phase is likelier than usual.", "The gap in r²SCAN+rVV10 is typically 20 to 30% too narrow, by our tests.", "With spin–orbit coupling a gap in r²SCAN+rVV10 is usually too narrow, so it needn't be nearer the real one than the gap without."], "caution": "Some of these results are doubtful; see the notes after them.", "structure": {"cell": {"a": 7.346, "c": 14.573}, "sites": [["Fr", "8i", 0.1938, 0.1938, 0.3547], ["Hf", "2a", 0, 0, 0], ["Se", "8i", 0.1961, 0.1961, 0.101]], "relaxed_in": "r²SCAN+rVV10", "starting_structure": "a guess, made by putting other elements into another crystal's structure, with its cell estimated from like compounds, by learned potentials and a fit to DFT's volumes"}, "values": {"filled_shells": {"Hf 5d": {"electrons_per_atom": 2.8, "centre_eV": null, "lower_mark_eV": null, "upper_mark_eV": -1.0}, "Se 4p": {"electrons_per_atom": 5.0, "centre_eV": -0.96, "lower_mark_eV": -1.9, "upper_mark_eV": -0.2}}, "shares_within_0.3_eV_of_the_valence_band_top_percent": {"Se 4p": 95, "the rest": 4}, "shares_within_0.3_eV_of_the_conduction_band_bottom_percent": {"Hf 5d": 4, "Se 4p": 1, "the rest": 95}, "shares_of_the_highest_filled_state_percent": {"Se 4p": 96, "the rest": 4}, "shares_of_the_lowest_empty_state_percent": {"the rest": 100}}, "ground_state": {"method": "r²SCAN+rVV10", "program": "our DFT code", "energy_above_hull_meV_per_atom": 0, "magnetic_order": "none"}, "notes_on_the_results": {"notes": ["Part of Hf 5d lies far down, among the s bands, which pull its lower mark down to −8.8 eV, and can pull its centre too, which comes out at −1.85 eV, so neither is given as a value.", "The rest of the states lies in shells that aren't named, such as most elements' outer s, or in no orbital, as between the atoms. At the conduction-band bottom it is so large that the named shells are a poor description. Most metals' empty p shells aren't projected on, so their neighbours' counts and shares take in part of that weight."]}, "run_times": {"this_property": ["Our DFT code, r²SCAN+rVV10 single point with density of states (9 atoms, 4×4×4 k-mesh, 9×9×9 k-mesh for the density of states): 68 s on 16 vCPUs (Intel Xeon)."]}}